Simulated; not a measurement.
{"title": "Ordered monolayers of R–SH (R = 11-aminoundecyl) on bare wurtzite ZnO(10-10)", "method": "Plane-wave PAW DFT in VASP 6.6.1, at 0 K with no vibrations. rev-vdW-DF2 relaxed the structures, and r²SCAN+rVV10, optB88-vdW and BEEF-vdW are single points on those. The three vdW-DFs use VASP's recommended PAW datasets at 500 eV, and r²SCAN+rVV10 harder ones at 600 eV. The single points have real-space projectors, a dipole correction and on a metal a finer mesh of k-points than the relaxations. Smearing is Gaussian, of 0.15 eV on a metal and otherwise 0.03, and energies are extrapolated to none. At each density, rigid molecules with extended chains were packed from random starts, the learned potential PET-MAD-S with D3 relaxed and varied the best of those, and DFT relaxed the lowest few. The free molecule is the lowest of up to four conformers, with its chain extended. A second search on the potential began from the lowest arrangements of the heads and their protons that it had found with ethyl tails. Where a layer seemed to lie too high it had a further start, which was built from a like layer with another tail or on a like face, or came from a longer search on the potential.", "known_errors": "This kind of calculation missed our marks against measured monolayers, each of which was compared at its measured density, or else at the one with the lowest energy per molecule. For 33 layers the change of work function was off by 0.5 to 0.6 eV (69 to 87%, by the functional), mostly too negative, which is about as poor as guessing one value. Only 8 of those were measured from a clean face, and there rev-vdW-DF2 was off by 0.4 eV (56%). The tilts of 22 were off by 23° (109%), mostly too large. The thicknesses of 13 were off by 18%, and the densities of 18 by 19%, both mostly too small. The energies are unchecked. A second, harder search of 55 random layers found a packing over 0.1 eV lower for 3 of them, by up to 0.3 eV (16%). It moved their changes of work function, which depend strongly on the packing, by about 0.14 eV (12%) on average, and by up to 1.6 eV. Finer k-points moved 16 layers' energies by at most 0.02 eV (0.3% on average). The layer is a perfect crystal with at most three molecules in its cell, on a flat face. So small a cell can space the heads unevenly, which overstates a layer's crowding. A real layer has disordered chains, domains and pinholes, and may rebuild the face, as thiolates do on Cu, Ag and Au by binding adatoms. The search started from the stated form of the head, with acidic protons free to move, so another form may be lower. No barrier to forming the layer, or to its falling apart, was calculated. The energies leave out the entropy that a gas loses on binding, and any solvent, so they don't by themselves say which density forms. ", "face": {"name": "bare wurtzite ZnO(10-10)", "made": "The slab was cut from the bulk crystal, with 4 bilayers, of which the lowest 2 are held. Its back is bare and relaxed. It keeps the lattice constants of r²SCAN+rVV10, and was relaxed again in each layer's own cell."}, "molecule": {"formula": "C₁₁H₂₅NS", "smiles": "SCCCCCCCCCCCN", "R": "11-aminoundecyl"}, "equation": "R–SH → RS* + H*", "notation": "* marks what is on the face, and a negative energy is downhill from the clean face and the gas. The H* is on one of the face's anions. A tilt is from the face's normal, and the thickness runs from the clean face's highest atom to each molecule's highest, both other than H, and is averaged over the cell's molecules. The change of work function is that of the vacuum level over the face, against that under the slab. It leaves out band bending.", "layers": [{"molecules_per_nm²": 4.47, "area_per_molecule_Å²": 22.3, "molecules_in_the_cell": 3, "k_points": "2×3", "energy_of_the_equation_per_molecule_eV": {"rev-vdW-DF2": -2.72, "r²SCAN+rVV10": -2.9, "optB88-vdW": -3.17, "BEEF-vdW": -2.26}, "energy_per_area_in_rev-vdW-DF2_eV_per_nm²": -12.2, "change_of_work_function_eV": {"rev-vdW-DF2": -1.73, "r²SCAN+rVV10": -1.66, "optB88-vdW": -1.71, "BEEF-vdW": -1.56}, "tilt_of_each_tail_degrees": [39, 39, 41], "thickness_Å": 13.7, "gauche_bonds_within_the_cell's_tails": 0, "each_molecule's_bonds_to_the_face_Å": ["S–Zn 2.37, S–Zn 2.38", "S–Zn 2.26", "S–Zn 2.28"], "packings_relaxed_with_the_potential": 477, "DFT's_other_packings_above_it_eV_per_molecule": [0.06, 0.07]}, {"molecules_per_nm²": 3.98, "area_per_molecule_Å²": 25.1, "molecules_in_the_cell": 2, "k_points": "2×3", "energy_of_the_equation_per_molecule_eV": {"rev-vdW-DF2": -2.77, "r²SCAN+rVV10": -2.93, "optB88-vdW": -3.22, "BEEF-vdW": -2.37}, "energy_per_area_in_rev-vdW-DF2_eV_per_nm²": -11.0, "change_of_work_function_eV": {"rev-vdW-DF2": -1.05, "r²SCAN+rVV10": -0.97, "optB88-vdW": -1.04, "BEEF-vdW": -0.91}, "tilt_of_each_tail_degrees": [47, 45], "thickness_Å": 12.5, "gauche_bonds_within_the_cell's_tails": 0, "each_molecule's_bonds_to_the_face_Å": ["S–Zn 2.36, S–Zn 2.39", "S–Zn 2.28"], "packings_relaxed_with_the_potential": 449, "DFT's_other_packings_above_it_eV_per_molecule": [0.03, 0.07, 0.13]}, {"molecules_per_nm²": 2.98, "area_per_molecule_Å²": 33.5, "molecules_in_the_cell": 1, "k_points": "3×3", "energy_of_the_equation_per_molecule_eV": {"rev-vdW-DF2": -2.83, "r²SCAN+rVV10": -3.04, "optB88-vdW": -3.28, "BEEF-vdW": -2.4}, "energy_per_area_in_rev-vdW-DF2_eV_per_nm²": -8.4, "change_of_work_function_eV": {"rev-vdW-DF2": -0.91, "r²SCAN+rVV10": -0.85, "optB88-vdW": -0.9, "BEEF-vdW": -0.82}, "tilt_of_each_tail_degrees": [60], "thickness_Å": 9.6, "gauche_bonds_within_the_cell's_tails": 0, "each_molecule's_bonds_to_the_face_Å": ["S–Zn 2.36, S–Zn 2.47"], "packings_relaxed_with_the_potential": 220, "DFT's_other_packings_above_it_eV_per_molecule": [0.05, 0.17]}], "between_the_densities": {"molecules_per_nm²_with_the_lowest_energy_per_molecule": {"rev-vdW-DF2": 2.98, "r²SCAN+rVV10": 2.98, "optB88-vdW": 2.98, "BEEF-vdW": 2.98}, "one_density_is_within_0.05_eV_of_the_lowest_in_every_method": true, "energy_of_each_added_molecule_eV": {"from 2.98 to 3.98 per nm²": {"rev-vdW-DF2": -2.6, "r²SCAN+rVV10": -2.6, "optB88-vdW": -3.0, "BEEF-vdW": -2.3}, "from 3.98 to 4.47 per nm²": {"rev-vdW-DF2": -2.3, "r²SCAN+rVV10": -2.6, "optB88-vdW": -2.8, "BEEF-vdW": -1.4}}, "note": "An added molecule's energy is a small difference between two layers, which magnifies their errors several times."}, "structure_of_one_layer": {"molecules_per_nm²": 4.47, "cell_Å": [[12.903, 0.0, 0.0], [0.0, 5.196, 0.0], [0.0, 0.0, 48.0]], "atoms_Å": ["Zn 1.61 0.16 1.34 held", "O 1.61 1.97 1.00 held", "Zn 12.90 2.58 1.82 held", "O 12.90 4.54 1.96 held", "Zn -0.00 5.18 3.88 held", "O 0.00 1.94 3.77 held", "Zn 1.62 2.56 4.68 held", "O 1.61 4.53 4.76 held", "Zn 1.63 5.17 6.65", "O 1.61 1.96 6.62", "Zn -0.00 2.54 7.62", "O -0.00 4.54 7.62", "Zn 0.03 5.18 9.46", "O 12.87 1.96 9.54", "Zn 1.66 2.44 10.61", "O 1.62 4.44 10.40", "Zn 4.83 0.16 1.34 held", "O 4.84 1.97 1.00 held", "Zn 3.22 2.58 1.82 held", "O 3.22 4.54 1.96 held", "Zn 3.22 5.18 3.88 held", "O 3.23 1.94 3.77 held", "Zn 4.84 2.56 4.68 held", "O 4.84 4.53 4.76 held", "Zn 4.82 5.15 6.66", "O 4.80 1.93 6.58", "Zn 3.23 2.54 7.64", "O 3.21 4.53 7.63", "Zn 3.34 5.13 9.54", "O 3.27 1.92 9.55", "Zn 4.97 2.52 10.48", "O 4.87 4.45 10.44", "Zn 8.06 0.16 1.34 held", "O 8.06 1.97 1.00 held", "Zn 6.45 2.58 1.82 held", "O 6.45 4.54 1.96 held", "Zn 6.45 5.18 3.88 held", "O 6.45 1.94 3.77 held", "Zn 8.07 2.56 4.68 held", "O 8.06 4.53 4.76 held", "Zn 8.07 5.16 6.64", "O 8.10 1.94 6.56", "Zn 6.45 2.53 7.49", "O 6.47 4.51 7.56", "Zn 6.35 5.12 9.45", "O 6.51 1.87 9.31", "Zn 7.97 2.42 10.58", "O 8.10 4.49 10.47", "Zn 11.28 0.16 1.34 held", "O 11.29 1.97 1.00 held", "Zn 9.68 2.58 1.82 held", "O 9.67 4.54 1.96 held", "Zn 9.68 5.18 3.88 held", "O 9.68 1.94 3.77 held", "Zn 11.29 2.56 4.68 held", "O 11.29 4.53 4.76 held", "Zn 11.30 5.17 6.64", "O 11.29 1.96 6.62", "Zn 9.66 2.54 7.61", "O 9.69 4.53 7.61", "Zn 9.67 5.19 9.44", "O 9.61 1.96 9.52", "Zn 11.27 2.45 10.64", "O 11.30 4.47 10.44", "S 6.40 1.95 12.29", "C 6.30 3.47 13.33", "C 7.44 3.59 14.34", "C 7.59 2.36 15.24", "C 8.40 2.60 16.51", "C 8.68 1.30 17.27", "C 9.44 1.48 18.58", "C 9.75 0.15 19.26", "C 10.53 0.30 20.57", "C 10.85 -1.04 21.23", "C 11.70 -0.91 22.50", "C 12.06 -2.26 23.10", "N 12.99 -2.11 24.24", "H 5.34 3.37 13.86", "H 6.22 4.35 12.68", "H 8.40 3.80 13.83", "H 7.22 4.48 14.97", "H 6.59 1.98 15.52", "H 8.06 1.55 14.65", "H 9.36 3.10 16.27", "H 7.85 3.30 17.17", "H 7.72 0.79 17.48", "H 9.24 0.61 16.61", "H 8.86 2.13 19.26", "H 10.39 2.02 18.38", "H 10.33 -0.49 18.57", "H 8.81 -0.39 19.46", "H 11.47 0.85 20.38", "H 9.95 0.93 21.28", "H 11.38 -1.68 20.50", "H 9.91 -1.57 21.48", "H 11.14 -0.32 23.25", "H 12.63 -0.35 22.28", "H 12.57 -2.87 22.34", "H 11.13 -2.80 23.36", "H 12.52 -1.59 24.99", "H 13.24 -3.02 24.62", "S 1.28 1.36 12.56", "C 2.77 1.37 13.63", "C 2.92 0.02 14.35", "C 3.86 0.11 15.55", "C 4.00 -1.20 16.32", "C 4.82 -1.08 17.60", "C 5.06 -2.42 18.29", "C 5.80 -2.29 19.62", "C 6.09 -3.64 20.27", "C 6.78 -3.53 21.64", "C 7.11 -4.89 22.25", "C 7.78 -4.79 23.61", "N 8.17 -6.13 24.09", "H 2.63 2.18 14.37", "H 3.67 1.59 13.04", "H 1.92 -0.32 14.70", "H 3.27 -0.73 13.62", "H 4.87 0.44 15.21", "H 3.50 0.89 16.24", "H 2.99 -1.58 16.57", "H 4.45 -1.98 15.67", "H 5.79 -0.61 17.36", "H 4.31 -0.38 18.30", "H 5.63 -3.08 17.61", "H 4.09 -2.92 18.46", "H 5.21 -1.67 20.32", "H 6.75 -1.75 19.46", "H 5.15 -4.21 20.39", "H 6.72 -4.25 19.60", "H 6.12 -2.96 22.32", "H 7.70 -2.93 21.54", "H 7.78 -5.45 21.57", "H 6.19 -5.49 22.35", "H 7.09 -4.26 24.31", "H 8.69 -4.17 23.54", "H 8.53 -6.08 25.05", "H 7.35 -6.74 24.11", "S 10.28 1.42 12.42", "C 11.12 1.59 14.05", "C 11.46 0.22 14.64", "C 12.22 0.34 15.96", "C 12.57 -1.02 16.57", "C 13.36 -0.92 17.88", "C 13.69 -2.28 18.49", "C 14.47 -2.19 19.81", "C 14.80 -3.56 20.41", "C 15.52 -3.48 21.75", "C 15.86 -4.86 22.33", "C 16.51 -4.79 23.70", "N 16.89 -6.14 24.15", "H 10.43 2.15 14.70", "H 12.03 2.18 13.91", "H 10.53 -0.36 14.79", "H 12.07 -0.34 13.91", "H 13.15 0.92 15.79", "H 11.63 0.93 16.69", "H 11.64 -1.59 16.75", "H 13.15 -1.61 15.84", "H 14.29 -0.35 17.70", "H 12.78 -0.32 18.61", "H 14.27 -2.88 17.76", "H 12.75 -2.84 18.66", "H 13.88 -1.60 20.54", "H 15.40 -1.62 19.65", "H 13.86 -4.14 20.53", "H 15.41 -4.14 19.69", "H 14.90 -2.92 22.47", "H 16.45 -2.89 21.64", "H 16.54 -5.40 21.64", "H 14.94 -5.47 22.40", "H 15.81 -4.28 24.40", "H 17.42 -4.17 23.66", "H 17.26 -6.11 25.10", "H 16.06 -6.74 24.18", "H 8.12 4.87 11.37", "H 11.18 4.95 11.31", "H 1.58 4.93 11.29"]}, "run_times": ["rev-vdW-DF2 relaxation of a molecule in VASP, with the learned potential PET-MAD-S choosing the steps, 3 runs (38 atoms): 354 to 620 s each on 32 vCPUs (AMD EPYC, Intel Xeon).", "single points of a molecule in VASP, in rev-vdW-DF2, optB88-vdW, BEEF-vdW (38 atoms): 423 s on 32 vCPUs (AMD EPYC).", "single points of a molecule in VASP, in r²SCAN+rVV10 (38 atoms): 360 s on 32 vCPUs (AMD EPYC).", "search over packings with the learned potential PET-MAD-S and D3, 12 runs (66 to 178 atoms): 388 to 1,927 s each on 32 vCPUs (AMD EPYC, Intel Xeon).", "rev-vdW-DF2 relaxation in VASP, with the learned potential PET-MAD-S choosing the steps, 13 runs (64 to 178 atoms): 407 to 6,174 s each on 32 vCPUs (AMD EPYC, Intel Xeon).", "single points in VASP, in rev-vdW-DF2, optB88-vdW, BEEF-vdW, 4 runs (64 to 178 atoms): 508 to 3,386 s each on 32 vCPUs (AMD EPYC, Intel Xeon).", "single points in VASP, in r²SCAN+rVV10, 6 runs (32 to 178 atoms): 453 to 2,479 s each on 32 vCPUs (AMD EPYC, Intel Xeon).", "single points in VASP, in rev-vdW-DF2, with spin, 3 runs (70 to 178 atoms): 402 to 1,643 s each on 32 vCPUs (AMD EPYC).", "rev-vdW-DF2 relaxation in VASP, with the learned potential PET-MAD-S choosing the steps, 6 runs (32 to 48 atoms): 388 to 2,004 s each on 16 vCPUs (AMD EPYC, Intel Xeon).", "single points in VASP, in rev-vdW-DF2, optB88-vdW, BEEF-vdW, 2 runs (32 to 48 atoms): 850 to 1,390 s each on 16 vCPUs (AMD EPYC).", "search over packings with the learned potential PET-MAD-S and D3, 6 runs (41 to 70 atoms): 111 to 435 s each on 16 vCPUs (AMD EPYC)."]}